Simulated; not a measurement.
{"material": "Pna2₁ LiB₃O₅(100) on R-3m RbHoS₂(10-14)", "family": "junctions of semiconductors and insulators", "design": {"substrate": "RbHoS2", "film": "LiB3O5", "fit": 1}, "method": "One abrupt interface between two stoichiometric slabs in vacuum, at 0 K, with the film strained to the substrate. Indices are on the axes of each space group's standard setting. Each crystal was relaxed beforehand in r²SCAN+rVV10 in VASP. The learned potential PET-MAD ranked its faces and endings, and with D3 chose the arrangement, and but for magnetic metals and some other magnets set the film's thinning and inner displacements and each slab's far face, which DFT holds as they are. r²SCAN+rVV10 in our DFT code (PAW, 480 eV, dipole correction) relaxed up to 6 Å on each side of the interface, and the same atoms of each slab alone, for up to three pairs of endings. The values are those of the pair with the highest work of separation less the cost of its two cuts, which is the potential's less what the bare slabs gain in DFT. Band edges are those of the unstrained bulk crystals in HSE06, plus any spin–orbit shift from r²SCAN in VASP, lined up by the atoms' potentials in each slab's middle, and followed to the interface along any field there.", "check_against_measurements": {"summary": "The valence offsets were compared with published measurements on 103 pairs, whatever face was measured, and the conduction offsets on 40, many of them derived from measured gaps. They were 0.91 and 0.93 eV off (root mean square). Half of the valence offsets were within 0.38 eV, but 19 missed by over 1 eV, and the worst by 3.9 eV. Sorted afterwards, those with a face that is said to be made neutral by a partly filled plane, or with a warning of a field, did no better than predicting no change, and those with a gap of over 6 eV were about 1.2 eV off. The work and the dipole are unchecked. About a fifth of the library was added after this comparison: most of its magnets, ordered alloys and semimetals, every crystal of over 24 atoms, and those with Pr, Nd or a noble gas.", "properties": {"valence offset": {"bar": "missed, with a mean error in a change of 0.92 eV, against a bar of 0.35 and 1.76 for predicting no change", "least_change_taken_as_resolved": "0.95 eV"}, "conduction offset": {"bar": "missed, with a mean error in a change of 0.70 eV, against a bar of 0.35 and 1.42 for predicting no change", "least_change_taken_as_resolved": "0.95 eV"}}}, "known_limit": "Where our DFT code holds a lanthanide's 4f shell in the core, it uses pslibrary's PAW files with an added f projector. That projector was set by agreement with VASP, so a repeat in VASP isn't wholly independent.", "warnings": ["The 4f electrons of Ho are held in the core, as for a trivalent atom, by pslibrary's PAW files with an added f projector that was set by agreement with VASP.", "Only those faces of LiB₃O₅ that have small cells were tried, so it may have one of lower energy.", "Nothing tests how far the two crystals would react in time, or whether this interface could be grown. Other faces, endings or oxygen contents can give very different values."], "caution": "Some of these results are doubtful; see the notes after them.", "substrate": {"formula": "RbHoS2", "space_group": "R-3m", "lattice_lengths_A": [4.022, 4.022, 22.815], "face": "(10-14)", "cells_in_the_ending": 1, "outer_planes_before_relaxing": "RbHoS, S at 0.5 Å, RbHoS at 3.1 Å", "on_the_relaxed_bare_face": "each element's outermost atom lies at a depth of 0.0 Å for Rb, 0.1 Å for S and 0.5 Å for Ho", "hse06_gap_eV": 3.16, "r2scan_rvv10_gap_without_spin_orbit_coupling_eV": 2.62, "spin_orbit_coupling_included": true, "bare_ionisation_energy_eV": 5.15, "bare_electron_affinity_eV": 1.99}, "film": {"formula": "LiB3O5", "space_group": "Pna2_1", "lattice_lengths_A": [8.302, 7.328, 5.168], "face": "(100)", "cells_in_the_ending": 1, "outer_planes_before_relaxing": "LiO, B at 1.1 Å, O₂ at 1.6 Å, BO at 2.3 Å (the cut goes through a plane of LiO₂, and leaves it partly filled, with LiO)", "on_the_relaxed_bare_face": "each element's outermost atom lies at a depth of 0.0 Å for Li, 0.2 Å for O and 1.2 Å for B", "note": "The lattice lengths are the unstrained crystal's, and the bare levels the strained film's.", "hse06_gap_eV": 8.42, "r2scan_rvv10_gap_without_spin_orbit_coupling_eV": 7.15, "spin_orbit_coupling_included": false, "bare_ionisation_energy_eV": 8.09, "bare_electron_affinity_eV": -0.33}, "fit": "3 cells of LiB₃O₅(100) on 3 of RbHoS₂(10-14), with [01-1] along [20-2-1], in 107.5 Å² and 354 atoms; the film is strained by −0.6% and −4.8% in the plane and +3.6% along its normal", "values": {"valence_offset_eV": -4.34, "conduction_offset_eV": 0.92, "work_of_separation_J_per_m2": 0.54, "shortest_distance_across_A": 2.23, "interface_dipole_eV": -1.41, "alignment": "straddling (type I), with the lower conduction edge in RbHoS₂ and the higher valence edge in RbHoS₂"}, "standard_errors": {}, "definitions": {"valence_offset_eV": "The film's valence edge less the substrate's.", "conduction_offset_eV": "The film's conduction edge less the substrate's.", "work_of_separation_J_per_m2": "The energy to part the interface into two relaxed slabs, with the film still strained.", "shortest_distance_across_A": "The shortest distance between an atom of the substrate and one of the film.", "interface_dipole_eV": "How far joining raises the film's levels against the substrate's, from where a common vacuum level puts them."}, "search": ["the learned potential PET-MAD, with D3's dispersion, relaxed 32 placings of 2 pairs of endings, and has a work of separation of 0.67 J/m² for this one", "RbHoS₂ ends, before relaxing and in one cell of its face, in RbHoS, S at 0.5 Å, RbHoS at 3.1 Å", "LiB₃O₅ ends, before relaxing and in one cell of its face, in LiO, B at 1.1 Å, O₂ at 1.6 Å, BO at 2.3 Å (the cut goes through a plane of LiO₂, and leaves it partly filled, with LiO)", "the potential has no spin, and was given Y in place of Ho"], "other_endings": ["in the same DFT with LiB₃O₅ ending in O, B at 0.4 Å, BO at 0.7 Å, LiO₂ at 1.2 Å (the cut goes through a plane of O₂, and leaves it partly filled, with O), which ranks 0.08 J/m² behind: valence offset −2.71 eV, conduction offset +2.56 eV, dipole +0.62 eV and work of separation 0.47 J/m², with a bare ionisation energy of 8.47 eV for LiB₃O₅ and B–S nearest across (its joined cell's furthest atom, of S, moved 0.98 Å)"], "bonding": "shortest distance across 2.23 Å (O–Ho, the film's atom first); contacts within 1.17 times their covalent radii and 0.7 Å of both atoms' shortest: O–Ho 1.9 per nm² at 2.23–2.37 Å, Li–S 2.8 per nm² at 2.32–2.47 Å, O–Rb 1.9 per nm² at 2.61–3.09 Å", "structure": {"cell_A": [[0.0, 8.911, 0.0], [-12.067, 0.0, 0.0], [0.0, 0.0, 57.6]], "symbols": "S Rb Ho S S Rb Ho S S Rb Ho S S Rb Ho S S Rb Ho S S Rb Ho S S Rb Ho S S Rb Ho S S Rb Ho S S Rb Ho S S Rb Ho S S Rb Ho S S Rb Ho S S Rb Ho S S Rb Ho S S Rb Ho S S Rb Ho S S Rb Ho S S Rb Ho S S Rb Ho S S Rb Ho S O Li B O O O B B O O B B O O O Li O B B O Li O O O B B O O B B O O O Li O B B O Li O O O B B O O B B O O O Li O B B O Li O O O B B O O B B O O O Li O B B O Li O O O B B O O B B O O O B Li O O Li B O O O B B O O B B O O O Li O B B O Li O O O B B O O B B O O O Li O B B O Li O O O B B O O B B O O O Li O B B O Li O O O B B O O B B O O O Li O B B O Li O O O B B O O B B O O O B Li O O Li B O O O B B O O B B O O O Li O B B O Li O O O B B O O B B O O O Li O B B O Li O O O B B O O B B O O O Li O B B O Li O O O B B O O B B O O O Li O B B O Li O O O B B O O B B O O O B Li O", "substrate_atoms": 84, "positions_from_the_learned_potential_A": [[-6.03, 0.57, 6.84], [-4.02, 6.81, 6.8], [-4.02, 2.3, 7.28], [-6.03, 4.21, 7.27], [-4.02, 2.39, 9.92], [-6.03, 8.68, 10.02], [-6.03, 4.3, 10.03], [-4.02, 6.14, 10.24], [-6.03, 4.25, 12.81], [-4.02, 1.65, 13.04], [-4.02, 6.1, 13.04], [-6.03, 7.96, 13.27], [-4.02, 6.06, 15.79], [-6.03, 3.46, 16.02], [-6.03, 7.92, 16.02], [-4.02, 0.86, 16.24], [-6.03, 7.88, 18.76], [-4.02, 5.28, 18.99], [-4.02, 0.82, 18.99], [-6.03, 2.68, 19.22], [-4.01, 0.78, 21.77], [-6.04, 7.11, 22.04], [-6.04, 2.64, 22.06], [-4.03, 4.5, 22.15], [-5.96, 2.63, 24.79], [-8.08, 0.16, 25.55], [-4.03, 4.67, 24.95], [-6.2, 6.44, 25.13], [-2.01, 0.57, 6.84], [-12.06, 6.81, 6.8], [-0.0, 2.3, 7.28], [-2.01, 4.21, 7.27], [-12.07, 2.39, 9.92], [-2.01, 8.68, 10.02], [-2.01, 4.3, 10.03], [-0.0, 6.14, 10.24], [-2.01, 4.25, 12.81], [-0.0, 1.65, 13.04], [-0.0, 6.1, 13.04], [-2.01, 7.96, 13.27], [-0.0, 6.06, 15.79], [-2.01, 3.46, 16.02], [-2.01, 7.92, 16.02], [-0.0, 0.86, 16.24], [-2.01, 7.88, 18.76], [-0.0, 5.28, 18.99], [-0.0, 0.82, 18.99], [-2.01, 2.68, 19.22], [-0.02, 0.77, 21.7], [-2.05, 7.11, 21.93], [-2.04, 2.63, 22.02], [-12.07, 4.54, 22.09], [-1.98, 2.71, 24.87], [-3.87, 0.11, 25.37], [-0.01, 4.56, 24.73], [-1.94, 6.35, 24.99], [-10.05, 0.57, 6.84], [-8.04, 6.81, 6.8], [-8.05, 2.3, 7.28], [-10.06, 4.21, 7.27], [-8.04, 2.39, 9.92], [-10.05, 8.68, 10.02], [-10.06, 4.3, 10.03], [-8.05, 6.14, 10.24], [-10.06, 4.25, 12.81], [-8.04, 1.65, 13.04], [-8.04, 6.1, 13.04], [-10.06, 7.96, 13.27], [-8.04, 6.06, 15.79], [-10.06, 3.46, 16.02], [-10.06, 7.92, 16.02], [-8.04, 0.86, 16.24], [-10.06, 7.88, 18.76], [-8.04, 5.28, 18.99], [-8.04, 0.82, 18.99], [-10.06, 2.68, 19.22], [-8.04, 0.76, 21.75], [-9.98, 7.12, 22.19], [-10.03, 2.63, 21.96], [-8.05, 4.49, 22.25], [-10.18, 2.57, 24.58], [-11.9, 8.82, 24.84], [-8.09, 4.32, 25.09], [-10.07, 6.13, 25.62], [-9.06, 6.92, 50.69], [-8.05, 8.35, 50.8], [-9.54, 6.33, 49.65], [-6.93, 0.15, 49.49], [-8.79, 5.86, 48.53], [-8.76, 0.26, 48.02], [-7.5, 8.84, 48.26], [-9.39, 5.34, 47.43], [-6.72, 8.25, 47.27], [-10.78, 0.62, 46.96], [-9.38, 0.3, 46.73], [-11.33, 1.66, 46.38], [-0.64, 1.85, 46.38], [-9.31, 7.87, 46.06], [-8.72, 1.26, 45.8], [-7.47, 7.35, 45.68], [-10.67, 2.6, 45.6], [-9.4, 2.22, 45.15], [-10.08, 7.66, 44.96], [-6.24, 0.39, 44.57], [-0.98, 1.87, 44.27], [-10.64, 8.63, 44.21], [-8.96, 2.9, 44.04], [-7.53, 7.65, 43.67], [-7.26, 0.08, 43.69], [-7.75, 2.45, 43.33], [-7.89, 1.02, 42.95], [-11.91, 2.51, 42.82], [-7.75, 6.9, 42.44], [-11.29, 1.57, 42.07], [-11.56, 0.23, 42.1], [-8.98, 7.35, 41.77], [-10.68, 4.19, 41.5], [-9.03, 0.4, 41.46], [-10.28, 1.88, 41.18], [-10.11, 3.2, 40.78], [-9.43, 6.65, 40.68], [-6.68, 1.03, 40.25], [-11.58, 8.69, 40.0], [-8.75, 5.7, 40.01], [-9.34, 3.42, 39.67], [-8.66, 0.32, 39.37], [-7.33, 0.14, 39.41], [-9.36, 4.76, 39.06], [-6.72, 8.07, 38.72], [-10.74, 0.65, 38.44], [-9.36, 0.31, 38.11], [-11.35, 1.63, 37.76], [-0.61, 1.81, 37.8], [-9.35, 7.87, 37.49], [-8.74, 1.24, 37.15], [-7.56, 7.2, 37.17], [-10.71, 2.52, 36.92], [-9.43, 2.19, 36.48], [-10.12, 7.66, 36.39], [-6.26, 0.39, 35.98], [-0.99, 1.88, 35.71], [-10.68, 8.64, 35.66], [-8.98, 2.9, 35.4], [-7.53, 7.65, 35.06], [-7.26, 0.08, 35.09], [-7.75, 2.45, 34.72], [-7.89, 1.02, 34.35], [-11.91, 2.51, 34.21], [-7.75, 6.9, 33.84], [-11.29, 1.57, 33.47], [-11.56, 0.23, 33.5], [-9.0, 7.36, 33.17], [-10.68, 4.18, 32.9], [-9.22, 0.32, 33.19], [-10.28, 1.87, 32.56], [-10.12, 3.21, 32.17], [-9.46, 6.66, 32.09], [-6.74, 0.94, 31.61], [-11.44, 8.88, 31.39], [-8.75, 5.7, 31.5], [-9.34, 3.43, 31.07], [-8.73, 0.26, 30.62], [-7.37, 0.04, 30.76], [-9.29, 4.81, 30.49], [-6.78, 7.95, 30.14], [-10.73, 0.94, 29.75], [-9.37, 0.87, 29.59], [-11.4, 1.89, 28.98], [-0.64, 2.07, 29.2], [-8.73, 1.4, 28.5], [-10.72, 2.63, 28.04], [-9.34, 2.48, 27.8], [-1.44, 1.97, 27.32], [-8.65, 3.33, 27.08], [-1.01, 3.95, 50.69], [-0.01, 5.38, 50.8], [-1.5, 3.36, 49.65], [-10.95, 6.09, 49.49], [-0.75, 2.89, 48.53], [-0.71, 6.2, 48.02], [-11.52, 5.87, 48.26], [-1.34, 2.37, 47.43], [-10.75, 5.28, 47.27], [-2.73, 6.56, 46.96], [-1.34, 6.24, 46.73], [-3.29, 7.6, 46.38], [-4.66, 7.79, 46.38], [-1.26, 4.9, 46.06], [-0.68, 7.2, 45.8], [-11.49, 4.38, 45.68], [-2.63, 8.54, 45.6], [-1.35, 8.16, 45.15], [-2.04, 4.69, 44.96], [-10.26, 6.33, 44.57], [-5.0, 7.81, 44.27], [-2.59, 5.66, 44.21], [-0.92, 8.84, 44.04], [-11.55, 4.68, 43.67], [-11.29, 6.02, 43.69], [-11.77, 8.39, 43.33], [-11.91, 6.96, 42.95], [-3.87, 8.45, 42.82], [-11.77, 3.93, 42.44], [-3.24, 7.51, 42.07], [-3.51, 6.17, 42.1], [-0.94, 4.38, 41.77], [-2.63, 1.22, 41.5], [-0.99, 6.34, 41.46], [-2.23, 7.82, 41.18], [-2.07, 0.23, 40.78], [-1.38, 3.68, 40.68], [-10.71, 6.98, 40.25], [-3.53, 5.72, 40.0], [-0.7, 2.73, 40.01], [-1.3, 0.45, 39.67], [-0.61, 6.26, 39.37], [-11.35, 6.08, 39.41], [-1.32, 1.79, 39.06], [-10.74, 5.1, 38.72], [-2.69, 6.59, 38.44], [-1.32, 6.25, 38.11], [-3.3, 7.57, 37.76], [-4.64, 7.75, 37.8], [-1.3, 4.9, 37.49], [-0.7, 7.18, 37.15], [-11.58, 4.23, 37.17], [-2.66, 8.46, 36.92], [-1.38, 8.14, 36.48], [-2.07, 4.69, 36.39], [-10.28, 6.33, 35.98], [-5.02, 7.82, 35.71], [-2.63, 5.67, 35.66], [-0.94, 8.84, 35.4], [-11.55, 4.68, 35.06], [-11.29, 6.02, 35.09], [-11.77, 8.39, 34.72], [-11.91, 6.96, 34.35], [-3.87, 8.45, 34.21], [-11.77, 3.93, 33.84], [-3.24, 7.51, 33.47], [-3.51, 6.17, 33.5], [-0.95, 4.4, 33.19], [-2.62, 1.21, 32.91], [-0.99, 6.34, 32.95], [-2.23, 7.82, 32.56], [-2.03, 0.24, 32.17], [-1.42, 3.71, 32.11], [-10.73, 7.0, 31.6], [-3.47, 5.81, 31.52], [-0.7, 2.78, 31.46], [-1.21, 0.49, 31.09], [-0.64, 6.12, 30.76], [-11.33, 6.08, 30.75], [-1.31, 1.87, 30.48], [-10.64, 5.17, 30.05], [-2.71, 6.7, 29.88], [-1.34, 6.74, 29.76], [-3.43, 7.45, 28.96], [-4.78, 7.52, 29.08], [-0.69, 7.37, 28.76], [-2.8, 8.11, 27.97], [-1.39, 8.24, 27.9], [-5.57, 6.51, 27.43], [-0.85, 0.26, 27.18], [-5.04, 0.98, 50.69], [-4.03, 2.41, 50.8], [-5.52, 0.39, 49.65], [-2.91, 3.12, 49.49], [-4.77, 8.83, 48.53], [-4.73, 3.23, 48.02], [-3.48, 2.9, 48.26], [-5.36, 8.31, 47.43], [-2.7, 2.31, 47.27], [-6.76, 3.59, 46.96], [-5.36, 3.27, 46.73], [-7.31, 4.63, 46.38], [-8.68, 4.82, 46.38], [-5.28, 1.93, 46.06], [-4.7, 4.23, 45.8], [-3.45, 1.41, 45.68], [-6.65, 5.57, 45.6], [-5.38, 5.19, 45.15], [-6.06, 1.72, 44.96], [-2.22, 3.36, 44.57], [-9.03, 4.84, 44.27], [-6.61, 2.69, 44.21], [-4.94, 5.87, 44.04], [-3.51, 1.71, 43.67], [-3.24, 3.05, 43.69], [-3.72, 5.42, 43.33], [-3.87, 3.99, 42.95], [-7.89, 5.48, 42.82], [-3.72, 0.96, 42.44], [-7.26, 4.54, 42.07], [-7.53, 3.2, 42.1], [-4.96, 1.41, 41.77], [-6.66, 7.16, 41.5], [-5.01, 3.37, 41.46], [-6.26, 4.85, 41.18], [-6.09, 6.17, 40.78], [-5.41, 0.71, 40.68], [-2.66, 4.0, 40.25], [-7.56, 2.75, 40.0], [-4.72, 8.67, 40.01], [-5.32, 6.39, 39.67], [-4.64, 3.29, 39.37], [-3.3, 3.11, 39.41], [-5.34, 7.73, 39.06], [-2.69, 2.13, 38.72], [-6.72, 3.62, 38.44], [-5.34, 3.28, 38.11], [-7.33, 4.6, 37.76], [-8.66, 4.78, 37.8], [-5.32, 1.93, 37.49], [-4.72, 4.21, 37.15], [-3.54, 1.26, 37.17], [-6.68, 5.49, 36.92], [-5.41, 5.17, 36.48], [-6.09, 1.72, 36.39], [-2.23, 3.36, 35.98], [-9.04, 4.85, 35.71], [-6.66, 2.7, 35.66], [-4.96, 5.87, 35.4], [-3.51, 1.71, 35.06], [-3.24, 3.05, 35.09], [-3.72, 5.42, 34.72], [-3.87, 3.99, 34.35], [-7.89, 5.48, 34.21], [-3.72, 0.96, 33.84], [-7.26, 4.54, 33.47], [-7.53, 3.2, 33.5], [-4.99, 1.31, 33.13], [-6.64, 7.14, 32.91], [-5.14, 3.25, 33.06], [-6.23, 4.83, 32.61], [-6.07, 6.14, 32.21], [-5.43, 0.62, 32.03], [-2.72, 4.0, 31.68], [-7.62, 2.68, 31.61], [-4.74, 8.63, 31.29], [-5.31, 6.32, 31.09], [-4.73, 3.01, 31.04], [-3.33, 3.0, 30.95], [-5.39, 7.63, 30.4], [-2.7, 2.09, 30.23], [-6.78, 3.44, 30.01], [-5.43, 3.17, 29.9], [-7.26, 4.39, 29.11], [-8.49, 4.88, 29.28], [-4.8, 3.2, 28.7], [-6.41, 4.87, 28.15], [-5.13, 4.29, 27.92], [-9.79, 4.97, 27.79], [-4.28, 4.9, 27.13]], "relaxed_positions_A": [[-6.03, 0.57, 6.84], [-4.02, 6.81, 6.8], [-4.02, 2.3, 7.28], [-6.03, 4.21, 7.27], [-4.02, 2.39, 9.92], [-6.03, 8.68, 10.02], [-6.03, 4.3, 10.03], [-4.02, 6.14, 10.24], [-6.03, 4.25, 12.81], [-4.02, 1.65, 13.04], [-4.02, 6.1, 13.04], [-6.03, 7.96, 13.27], [-4.02, 6.06, 15.79], [-6.03, 3.46, 16.02], [-6.03, 7.92, 16.02], [-4.02, 0.86, 16.24], [-6.03, 7.88, 18.76], [-4.02, 5.28, 18.99], [-4.02, 0.82, 18.99], [-6.03, 2.68, 19.22], [-4.01, 0.79, 21.77], [-6.03, 7.1, 21.95], [-6.02, 2.63, 22.02], [-4.01, 4.48, 22.15], [-5.94, 2.65, 24.79], [-8.07, 0.12, 25.31], [-4.01, 4.66, 24.89], [-6.19, 6.39, 25.03], [-2.01, 0.57, 6.84], [-12.06, 6.81, 6.8], [-0.0, 2.3, 7.28], [-2.01, 4.21, 7.27], [-12.07, 2.39, 9.92], [-2.01, 8.68, 10.02], [-2.01, 4.3, 10.03], [-0.0, 6.14, 10.24], [-2.01, 4.25, 12.81], [0.0, 1.65, 13.04], [0.0, 6.1, 13.04], [-2.01, 7.96, 13.27], [0.0, 6.06, 15.79], [-2.01, 3.46, 16.02], [-2.01, 7.92, 16.02], [0.0, 0.86, 16.24], [-2.01, 7.88, 18.76], [0.0, 5.28, 18.99], [0.0, 0.82, 18.99], [-2.01, 2.68, 19.22], [-0.02, 0.78, 21.7], [-2.05, 7.11, 21.91], [-2.03, 2.61, 21.95], [-12.06, 4.51, 22.08], [-1.98, 2.69, 24.86], [-3.9, 0.08, 25.2], [-0.01, 4.53, 24.67], [-1.92, 6.32, 25.04], [-10.05, 0.57, 6.84], [-8.04, 6.81, 6.8], [-8.05, 2.3, 7.28], [-10.06, 4.21, 7.27], [-8.04, 2.39, 9.92], [-10.05, 8.68, 10.02], [-10.06, 4.3, 10.03], [-8.05, 6.14, 10.24], [-10.06, 4.25, 12.81], [-8.04, 1.65, 13.04], [-8.04, 6.1, 13.04], [-10.06, 7.96, 13.27], [-8.04, 6.06, 15.79], [-10.06, 3.46, 16.02], [-10.06, 7.92, 16.02], [-8.04, 0.86, 16.24], [-10.06, 7.88, 18.76], [-8.04, 5.28, 18.99], [-8.04, 0.82, 18.99], [-10.06, 2.68, 19.22], [-8.03, 0.77, 21.77], [-9.99, 7.11, 22.06], [-10.03, 2.6, 21.93], [-8.06, 4.46, 22.25], [-10.18, 2.57, 24.58], [-11.9, 8.79, 24.8], [-8.08, 4.3, 24.99], [-10.06, 6.09, 25.6], [-9.08, 6.91, 50.63], [-8.08, 8.34, 50.75], [-9.57, 6.32, 49.59], [-6.95, 0.15, 49.43], [-8.81, 5.85, 48.47], [-8.78, 0.26, 47.96], [-7.52, 8.83, 48.2], [-9.41, 5.33, 47.37], [-6.75, 8.25, 47.21], [-10.8, 0.62, 46.9], [-9.41, 0.29, 46.67], [-11.35, 1.65, 46.32], [-0.66, 1.84, 46.32], [-9.33, 7.86, 46.0], [-8.75, 1.25, 45.74], [-7.49, 7.35, 45.62], [-10.69, 2.59, 45.55], [-9.42, 2.21, 45.09], [-10.1, 7.66, 44.9], [-6.26, 0.38, 44.51], [-1.0, 1.87, 44.21], [-10.66, 8.63, 44.16], [-8.98, 2.89, 43.98], [-7.55, 7.65, 43.61], [-7.29, 0.07, 43.63], [-7.77, 2.44, 43.27], [-7.91, 1.02, 42.89], [-11.93, 2.5, 42.76], [-7.77, 6.9, 42.38], [-11.31, 1.56, 42.02], [-11.58, 0.23, 42.04], [-9.01, 7.35, 41.71], [-10.7, 4.18, 41.45], [-9.06, 0.39, 41.4], [-10.3, 1.87, 41.12], [-10.14, 3.2, 40.72], [-9.45, 6.65, 40.62], [-6.71, 1.03, 40.19], [-11.6, 8.69, 39.94], [-8.77, 5.69, 39.96], [-9.37, 3.41, 39.62], [-8.68, 0.32, 39.31], [-7.35, 0.14, 39.35], [-9.39, 4.76, 39.0], [-6.74, 8.07, 38.66], [-10.76, 0.64, 38.38], [-9.39, 0.3, 38.05], [-11.37, 1.62, 37.7], [-0.64, 1.8, 37.74], [-9.37, 7.87, 37.43], [-8.77, 1.24, 37.1], [-7.58, 7.2, 37.11], [-10.73, 2.52, 36.86], [-9.45, 2.19, 36.43], [-10.14, 7.65, 36.33], [-6.28, 0.39, 35.92], [-1.02, 1.88, 35.65], [-10.7, 8.64, 35.6], [-9.0, 2.89, 35.34], [-7.55, 7.65, 35.0], [-7.29, 0.07, 35.03], [-7.77, 2.44, 34.67], [-7.91, 1.02, 34.29], [-11.93, 2.5, 34.16], [-7.77, 6.9, 33.78], [-11.31, 1.56, 33.41], [-11.58, 0.23, 33.44], [-9.02, 7.37, 33.11], [-10.7, 4.19, 32.84], [-9.06, 0.38, 32.88], [-10.29, 1.87, 32.51], [-10.13, 3.21, 32.11], [-9.47, 6.67, 32.04], [-6.77, 0.93, 31.57], [-11.47, 8.84, 31.27], [-8.76, 5.71, 31.45], [-9.32, 3.43, 31.04], [-8.75, 0.22, 30.61], [-7.38, 0.04, 30.7], [-9.3, 4.81, 30.44], [-6.78, 7.97, 30.06], [-10.74, 0.9, 29.69], [-9.38, 0.83, 29.55], [-11.41, 1.85, 28.9], [-0.63, 2.08, 29.15], [-8.71, 1.38, 28.52], [-10.7, 2.59, 27.99], [-9.31, 2.45, 27.78], [-1.38, 1.95, 27.13], [-8.6, 3.32, 27.09], [-1.04, 3.94, 50.63], [-0.03, 5.37, 50.75], [-1.52, 3.35, 49.59], [-10.97, 6.09, 49.43], [-0.77, 2.88, 48.47], [-0.73, 6.2, 47.96], [-11.55, 5.86, 48.2], [-1.36, 2.36, 47.37], [-10.77, 5.28, 47.21], [-2.76, 6.56, 46.9], [-1.36, 6.23, 46.67], [-3.31, 7.6, 46.32], [-4.68, 7.79, 46.32], [-1.28, 4.89, 46.0], [-0.7, 7.19, 45.74], [-11.51, 4.38, 45.62], [-2.65, 8.53, 45.55], [-1.38, 8.15, 45.09], [-2.06, 4.69, 44.9], [-10.29, 6.33, 44.51], [-5.03, 7.81, 44.21], [-2.61, 5.66, 44.16], [-0.94, 8.83, 43.98], [-11.58, 4.68, 43.61], [-11.31, 6.02, 43.63], [-11.79, 8.39, 43.27], [-11.94, 6.96, 42.89], [-3.89, 8.44, 42.76], [-11.79, 3.93, 42.38], [-3.26, 7.5, 42.02], [-3.53, 6.17, 42.04], [-0.96, 4.38, 41.71], [-2.66, 1.21, 41.45], [-1.01, 6.33, 41.4], [-2.26, 7.81, 41.12], [-2.09, 0.22, 40.72], [-1.41, 3.68, 40.62], [-10.73, 6.97, 40.19], [-3.56, 5.72, 39.94], [-0.72, 2.72, 39.96], [-1.32, 0.44, 39.62], [-0.64, 6.26, 39.31], [-11.37, 6.08, 39.35], [-1.34, 1.79, 39.0], [-10.76, 5.1, 38.66], [-2.72, 6.59, 38.38], [-1.34, 6.24, 38.05], [-3.33, 7.57, 37.7], [-4.66, 7.74, 37.74], [-1.32, 4.9, 37.43], [-0.72, 7.18, 37.1], [-11.6, 4.23, 37.11], [-2.68, 8.46, 36.86], [-1.41, 8.13, 36.43], [-2.09, 4.68, 36.33], [-10.3, 6.33, 35.92], [-5.04, 7.82, 35.65], [-2.66, 5.67, 35.6], [-0.96, 8.83, 35.34], [-11.58, 4.68, 35.0], [-11.31, 6.02, 35.03], [-11.79, 8.39, 34.67], [-11.94, 6.96, 34.29], [-3.89, 8.44, 34.16], [-11.79, 3.93, 33.78], [-3.26, 7.5, 33.41], [-3.53, 6.17, 33.44], [-0.98, 4.39, 33.13], [-2.64, 1.2, 32.85], [-0.98, 6.34, 32.83], [-2.24, 7.82, 32.51], [-2.04, 0.24, 32.11], [-1.45, 3.71, 32.05], [-10.76, 6.99, 31.55], [-3.5, 5.79, 31.41], [-0.73, 2.78, 31.41], [-1.22, 0.48, 31.04], [-0.67, 6.06, 30.74], [-11.35, 6.03, 30.72], [-1.31, 1.87, 30.41], [-10.66, 5.13, 30.04], [-2.72, 6.67, 29.82], [-1.34, 6.69, 29.72], [-3.41, 7.47, 28.9], [-4.75, 7.57, 29.03], [-0.66, 7.32, 28.76], [-2.75, 8.15, 27.94], [-1.33, 8.24, 27.88], [-5.57, 6.5, 27.27], [-0.72, 0.25, 27.22], [-5.06, 0.97, 50.63], [-4.05, 2.4, 50.75], [-5.54, 0.38, 49.59], [-2.93, 3.12, 49.43], [-4.79, 8.82, 48.47], [-4.76, 3.23, 47.96], [-3.5, 2.89, 48.2], [-5.39, 8.3, 47.37], [-2.72, 2.31, 47.21], [-6.78, 3.59, 46.9], [-5.39, 3.26, 46.67], [-7.33, 4.63, 46.32], [-8.7, 4.82, 46.32], [-5.31, 1.92, 46.0], [-4.73, 4.22, 45.74], [-3.47, 1.41, 45.62], [-6.67, 5.56, 45.55], [-5.4, 5.18, 45.09], [-6.08, 1.72, 44.9], [-2.24, 3.35, 44.51], [-9.05, 4.84, 44.21], [-6.64, 2.69, 44.16], [-4.96, 5.86, 43.98], [-3.53, 1.71, 43.61], [-3.26, 3.05, 43.63], [-3.75, 5.41, 43.27], [-3.89, 3.99, 42.89], [-7.91, 5.47, 42.76], [-3.75, 0.96, 42.38], [-7.29, 4.53, 42.02], [-7.56, 3.2, 42.04], [-4.98, 1.41, 41.71], [-6.68, 7.15, 41.45], [-5.03, 3.36, 41.4], [-6.28, 4.84, 41.12], [-6.11, 6.17, 40.72], [-5.43, 0.7, 40.62], [-2.68, 4.0, 40.19], [-7.58, 2.75, 39.94], [-4.75, 8.66, 39.96], [-5.34, 6.38, 39.62], [-4.66, 3.29, 39.31], [-3.33, 3.11, 39.35], [-5.36, 7.73, 39.0], [-2.72, 2.13, 38.66], [-6.74, 3.62, 38.38], [-5.36, 3.27, 38.05], [-7.35, 4.6, 37.7], [-8.68, 4.77, 37.74], [-5.35, 1.93, 37.43], [-4.74, 4.21, 37.1], [-3.56, 1.26, 37.11], [-6.71, 5.49, 36.86], [-5.43, 5.16, 36.43], [-6.12, 1.71, 36.33], [-2.26, 3.36, 35.92], [-9.06, 4.85, 35.65], [-6.68, 2.7, 35.6], [-4.98, 5.86, 35.34], [-3.53, 1.71, 35.0], [-3.26, 3.05, 35.03], [-3.75, 5.41, 34.67], [-3.89, 3.99, 34.29], [-7.91, 5.47, 34.16], [-3.75, 0.96, 33.78], [-7.29, 4.53, 33.41], [-7.56, 3.2, 33.44], [-5.01, 1.32, 33.08], [-6.66, 7.14, 32.86], [-5.11, 3.28, 32.93], [-6.25, 4.83, 32.55], [-6.09, 6.15, 32.14], [-5.45, 0.63, 31.98], [-2.76, 3.98, 31.63], [-7.6, 2.71, 31.5], [-4.74, 8.65, 31.25], [-5.31, 6.34, 31.04], [-4.76, 2.98, 30.96], [-3.36, 2.98, 30.87], [-5.39, 7.66, 30.33], [-2.72, 2.08, 30.17], [-6.8, 3.4, 29.91], [-5.45, 3.15, 29.79], [-7.28, 4.38, 29.02], [-8.51, 4.9, 29.24], [-4.79, 3.21, 28.62], [-6.41, 4.9, 28.1], [-5.13, 4.32, 27.84], [-9.75, 4.91, 27.64], [-4.28, 4.96, 27.08]], "largest_force_eV_per_A": 0.199}, "notes_on_the_results": {"warnings": ["LiB₃O₅'s bare levels, and so the dipole, are those of its partly filled plane, and may be far from a real surface's. So may the line-up, where the crystals hardly bond.", "The joined cell has rearranged, moving an atom of Li in LiB₃O₅ by 1.4 Å, and another search could end elsewhere.", "Alone, the slab of LiB₃O₅ has rearranged, moving an atom of Li by 1.5 Å. Its bare levels are that slab's, and the work is measured against it."]}, "run_times": ["structure search with the learned potential PET-MAD and D3 (354 atoms): 1,968 s on 16 vCPUs (AMD EPYC).", "r²SCAN+rVV10 potentials and edges of a bulk crystal in our DFT code, 2 runs (4 to 36 atoms): 5 to 8 s each on 16 vCPUs (AMD EPYC).", "HSE06 band edges of a bulk crystal in our DFT code (4 atoms): 28 s on 16 vCPUs (Intel Xeon).", "HSE06 band edges of a bulk crystal in our DFT code (36 atoms): 11 s on 60 vCPUs (AMD EPYC).", "r²SCAN+rVV10 relaxation of a slab in our DFT code, 5 runs (84 to 354 atoms): 163 to 2,059 s each on 16 vCPUs (Intel Xeon).", "r²SCAN+rVV10 single point of a slab in our DFT code, 2 runs (354 atoms): 422 to 438 s each on 60 vCPUs (AMD EPYC, Intel Xeon).", "r²SCAN+rVV10 single point of a slab in our DFT code, 3 runs (84 to 270 atoms): 61 to 229 s each on 16 vCPUs (AMD EPYC, Intel Xeon)."]}